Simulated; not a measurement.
{"formula": "SrInAsO", "space_group": "P6_3mc", "property": "orbital make-up of the electronic states", "method": {"name": "r²SCAN, with Löwdin's projections of the states", "program": "our DFT code", "known_error": "In our tests on 61 crystals, our DFT code and VASP agreed within 0.05 eV on a centre and 1 point on a share nine times in ten, but another choice of orbitals often changes a share by 10 to 60% of itself, and typically moves a centre by 0.1 eV, or by 0.3 for an early metal's d and 0.7 for a metal's p."}, "notes": ["Our DFT code projects the states on free atoms' orbitals, made orthogonal by Löwdin's method, and our own script averages over energy, so counts and shares are approximate.", "A shell's centre is the mean energy of the middle 80% of its filled states, over all its element's atoms, and its marks are the means around their 10% and 90% points. Its count includes its share of the bonds, so a formally empty shell has one too.", "Energies are from the valence-band top, and states are counted down to −12 eV, or −17 for In 5s and As 4s. A shell may have gaps between its marks, so its centre is a mean and needn't be a level. Weight in a distant band can pull a mark far out, and the centre too.", "The shares of the highest filled and the lowest empty state are means over any states that are degenerate with them. Those within 0.3 eV can differ, since a flatter band nearby can outweigh that state.", "The rest of the states lies in shells that aren't named, such as most elements' outer s, or in no orbital, as between the atoms. Most metals' empty p shells aren't projected on, so their neighbours' counts and shares take in part of that weight.", "The empty d shell of Sr is projected on for the shares, and not for the counts.", "The d shell of Sr is wide enough to take in part of the neighbours' states, so its weight in the filled states can be too high.", "These states are calculated without spin–orbit coupling, which would split In 5p.", "The remaining notes are on the crystal's structure and ground state.", "The gap of an oxide of Zn, Cd, In or tetravalent Sn in r²SCAN is often half the real one."], "caution": "Some of these results are doubtful; see the notes after them.", "values": {"filled_shells": {"In 5s": {"electrons_per_atom": 0.9, "centre_eV": -5.84, "lower_mark_eV": -10.8, "upper_mark_eV": -3.5}, "In 5p": {"electrons_per_atom": 1.5, "centre_eV": -4.07, "lower_mark_eV": -10.4, "upper_mark_eV": -1.1}, "As 4s": {"electrons_per_atom": 1.6, "centre_eV": -10.17, "lower_mark_eV": -11.7, "upper_mark_eV": -6.1}, "As 4p": {"electrons_per_atom": 4.1, "centre_eV": -1.99, "lower_mark_eV": -4.8, "upper_mark_eV": -0.8}, "O 2p": {"electrons_per_atom": 5.2, "centre_eV": -2.68, "lower_mark_eV": -4.0, "upper_mark_eV": -1.5}}, "shares_within_0.3_eV_of_the_valence_band_top_percent": {"As 4p": 80, "In 5p": 12, "O 2p": 4, "Sr 4d": 2, "the rest": 2}, "shares_within_0.3_eV_of_the_conduction_band_bottom_percent": {"As 4s": 24, "In 5s": 21, "As 4p": 17, "O 2p": 2, "In 5p": 2, "Sr 4d": 1, "the rest": 34}, "shares_of_the_highest_filled_state_percent": {"As 4p": 82, "In 5p": 9, "O 2p": 5, "Sr 4d": 1, "the rest": 2}, "shares_of_the_lowest_empty_state_percent": {"As 4s": 26, "In 5s": 22, "As 4p": 13, "O 2p": 1, "In 5p": 1, "the rest": 37}}, "structure": {"cell": {"a": 4.184, "c": 12.24}, "sites": [["Sr", "2b", "1/3", "2/3", 0], ["In", "2a", 0, 0, 0.224], ["As", "2b", "1/3", "2/3", 0.3059], ["O", "2a", 0, 0, 0.0539]], "relaxed_in": "r²SCAN", "starting_structure": "a guess, made by putting other elements into another crystal's structure, and relaxing or resizing it with learned potentials"}, "ground_state": {"method": "r²SCAN", "program": "our DFT code", "energy_above_hull_meV_per_atom": 1, "magnetic_order": "none"}, "notes_on_the_results": {"notes": ["What a shell has below the lowest energy that is counted, as in the 2s bands of N, O and F, is left out, so its count can be short. That limit may run through a band here, so the marks and centres of In 5p may depend on it."]}, "run_times": {"this_property": ["Our DFT code, r²SCAN single point with density of states, 2 runs (8 atoms, 147 k-points, 1,125-point k-mesh for the density of states): 11 to 17 s each on 16 vCPUs (AMD EPYC).", "Of these, the runs added for the analysis of the shells (methods run: r²SCAN) used 2.9 vCPU-minutes.", "Of these, the runs added for the analysis of the band edges (methods run: r²SCAN) used 4.5 vCPU-minutes.", "A calculation may also rest on runs that weren't added for it."]}}